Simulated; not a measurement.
{"formula": "Tl3AsPo3", "space_group": "R3m", "property": "orbital make-up of the electronic states", "method": {"name": "r²SCAN+rVV10, with Löwdin's projections of the states", "program": "our DFT code", "known_error": "In our tests on 61 crystals, our DFT code and VASP agreed within 0.05 eV on a centre and 1 point on a share nine times in ten, but another choice of orbitals often changes a share by 10 to 60% of itself, and typically moves a centre by 0.1 eV, or by 0.3 for an early metal's d and 0.7 for a metal's p."}, "notes": ["Our DFT code projects the states on free atoms' orbitals, made orthogonal by Löwdin's method, and our own script averages over energy, so counts and shares are approximate.", "A shell's centre is the mean energy of the middle 80% of its filled states, over all its element's atoms, and its marks are the means around their 10% and 90% points. Its count includes its share of the bonds, so a formally empty shell has one too.", "Energies are from the Fermi level, and states are counted down to −17 eV. A shell may have gaps between its marks, so its centre is a mean and needn't be a level. Weight in a distant band can pull a mark far out, and the centre too.", "Densities of states are of both spins, and are converged to about 5%, except beside narrow peaks and in dips. Those at the Fermi level are averaged over about 0.1 eV, so beside a steep edge they take in its tail.", "The rest of the states lies in shells that aren't named, such as most elements' outer s, or in no orbital, as between the atoms.", "These states are calculated without spin–orbit coupling, which would split Po 6p and Tl 6p.", "The remaining notes are on the crystal's structure and ground state.", "Nearly all the compounds of Po from which the hull is built are copies of like elements' compounds, so a missing competing phase is likelier than usual."], "caution": "The crystal's structure or ground state is in some doubt; see the notes after the results.", "values": {"filled_shells": {"Tl 6s": {"electrons_per_atom": 1.9, "centre_eV": -5.45, "lower_mark_eV": -6.6, "upper_mark_eV": -1.6}, "Tl 6p": {"electrons_per_atom": 1.2, "centre_eV": null, "lower_mark_eV": null, "upper_mark_eV": -1.0}, "As 4s": {"electrons_per_atom": 1.8, "centre_eV": -11.06, "lower_mark_eV": -14.1, "upper_mark_eV": -6.3}, "As 4p": {"electrons_per_atom": 3.2, "centre_eV": -3.53, "lower_mark_eV": -8.1, "upper_mark_eV": -1.4}, "Po 6p": {"electrons_per_atom": 4.1, "centre_eV": -2.27, "lower_mark_eV": -5.8, "upper_mark_eV": -0.7}}, "states_at_the_fermi_level_per_eV_per_atom": 0.039, "mean_states_per_eV_per_atom_in_ranges_from_the_fermi_level": {"−1.5 to 0 eV": 0.58, "−0.3 to 0 eV": 0.1, "0 to 0.3 eV": 0.041, "0 to 1.5 eV": 0.33}, "shares_at_the_fermi_level_percent": {"Po 6p": 69, "Tl 6p": 20, "As 4p": 4, "Tl 6s": 4, "As 4s": 2, "the rest": 2}, "states_at_the_fermi_level_per_eV_per_atom_of_its_element": {"Tl 6s": 0.003, "Tl 6p": 0.018, "As 4s": 0.004, "As 4p": 0.012, "Po 6p": 0.063}}, "structure": {"cell": {"a": 10.772, "c": 7.288}, "sites": [["Tl", "9b", 0.1307, 0.8693, 0], ["As", "3a", 0, 0, 0.644], ["Po", "9b", 0.1293, 0.8707, 0.4712]], "relaxed_in": "r²SCAN+rVV10", "starting_structure": "a guess, made by putting other elements into another crystal's structure, with its cell estimated from like compounds, by learned potentials and a fit to DFT's volumes"}, "ground_state": {"method": "r²SCAN+rVV10", "program": "our DFT code", "energy_above_hull_meV_per_atom": 64, "magnetic_order": "none"}, "notes_on_the_results": {"notes": ["Part of Tl 6p lies far down, among the s bands, which pull its lower mark down to −12.4 eV, and can pull its centre too, which comes out at −3.63 eV, so neither is given as a value.", "Within 1.5 eV of the Fermi level the density of states, per eV and atom and averaged over about 0.1 eV, is highest (0.92) at −0.95 eV. It stays above half of that from −2.28 to −0.48 eV, which reaches beyond those 1.5 eV. Within 1.5 eV of the Fermi level it is lowest (0.028) at +0.10 eV.", "The remaining notes are on the crystal's structure and ground state.", "The ground state's bands, in r²SCAN+rVV10, touch or overlap only slightly, and that functional can close a real gap.", "Spin–orbit coupling takes the ground state's density of states at the Fermi level from 0.04 to 0.07 per eV per atom."]}, "run_times": {"this_property": ["Our DFT code, r²SCAN+rVV10 single point with density of states (7 atoms, 6×6×6 k-mesh, 12×12×12 k-mesh for the density of states): 56 s on 16 vCPUs (Intel Xeon)."]}}